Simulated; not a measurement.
{"material": "Fd-3m Lu₂Sn₂O₇(110) on Fd-3m Ge(110)", "family": "junctions of semiconductors and insulators", "design": {"substrate": "Ge", "film": "Lu2Sn2O7", "fit": 1}, "method": "One abrupt interface between two stoichiometric slabs in vacuum, at 0 K, with the film strained to the substrate. Indices are on the axes of each space group's standard setting. Each crystal was relaxed beforehand in r²SCAN+rVV10 in VASP. The learned potential PET-MAD ranked its faces and endings, and with D3 chose the arrangement, and but for magnetic metals and some other magnets set the film's thinning and inner displacements and each slab's far face, which DFT holds as they are. r²SCAN+rVV10 in our DFT code (PAW, 480 eV, dipole correction) relaxed up to 6 Å on each side of the interface, and the same atoms of each slab alone, for up to three pairs of endings. The values are those of the pair with the highest work of separation less the cost of its two cuts, which is the potential's less what the bare slabs gain in DFT. Band edges are those of the unstrained bulk crystals in HSE06, plus any spin–orbit shift from r²SCAN in VASP, lined up by the atoms' potentials in each slab's middle, and followed to the interface along any field there.", "check_against_measurements": {"summary": "The valence offsets were compared with published measurements on 103 pairs, whatever face was measured, and the conduction offsets on 40, many of them derived from measured gaps. They were 0.91 and 0.93 eV off (root mean square). Half of the valence offsets were within 0.38 eV, but 19 missed by over 1 eV, and the worst by 3.9 eV. Sorted afterwards, those with a face that is said to be made neutral by a partly filled plane, or with a warning of a field, did no better than predicting no change, and those with a gap of over 6 eV were about 1.2 eV off. The work and the dipole are unchecked. About a fifth of the library was added after this comparison: most of its magnets, ordered alloys and semimetals, every crystal of over 24 atoms, and those with Pr, Nd or a noble gas.", "properties": {"valence offset": {"bar": "missed, with a mean error in a change of 0.92 eV, against a bar of 0.35 and 1.76 for predicting no change", "least_change_taken_as_resolved": "0.95 eV"}, "conduction offset": {"bar": "missed, with a mean error in a change of 0.70 eV, against a bar of 0.35 and 1.42 for predicting no change", "least_change_taken_as_resolved": "0.95 eV"}}}, "known_limit": "Where our DFT code holds a lanthanide's 4f shell in the core, it uses pslibrary's PAW files with an added f projector. That projector was set by agreement with VASP, so a repeat in VASP isn't wholly independent. Our DFT code often warns that a k-mesh, which is shifted off Γ, lacks the crystal's symmetry. For 107 bulk crystals with that warning, the HSE06 gaps were within 0.1 eV of VASP's. Its effect on the slabs is untested.", "warnings": ["The 4f electrons of Lu are held in the core, as for a trivalent atom, by pslibrary's PAW files with an added f projector that was set by agreement with VASP.", "Nothing tests how far the two crystals would react in time, or whether this interface could be grown. Other faces, endings or oxygen contents can give very different values."], "caution": "Some of these results are doubtful; see the notes after them.", "substrate": {"formula": "Ge", "space_group": "Fd-3m", "lattice_lengths_A": [5.658, 5.658, 5.658], "face": "(110)", "cells_in_the_ending": 1, "outer_planes_before_relaxing": "Ge₂, Ge₂ at 2.0 Å", "hse06_gap_eV": 0.67, "r2scan_rvv10_gap_without_spin_orbit_coupling_eV": 0.44, "spin_orbit_coupling_included": true, "bare_ionisation_energy_eV": 4.54, "bare_electron_affinity_eV": 3.87}, "film": {"formula": "Lu2Sn2O7", "space_group": "Fd-3m", "lattice_lengths_A": [10.24, 10.24, 10.24], "face": "(110)", "cells_in_the_ending": 1, "outer_planes_before_relaxing": "LuSnO₂, O₂ at 0.5 Å, Lu₂Sn₂O₆ at 2.0 Å (the cut goes through a plane of Lu₂Sn₂O₄, and leaves it partly filled, with LuSnO₂)", "on_the_relaxed_bare_face": "each element's outermost atom lies at a depth of 0.0 Å for O, 0.2 Å for Lu and 0.2 Å for Sn", "note": "The lattice lengths are the unstrained crystal's, and the bare levels the strained film's.", "hse06_gap_eV": 4.45, "r2scan_rvv10_gap_without_spin_orbit_coupling_eV": 3.46, "spin_orbit_coupling_included": true, "bare_ionisation_energy_eV": 7.22, "bare_electron_affinity_eV": 2.77}, "fit": "1 cell of Lu₂Sn₂O₇(110) on 3 of Ge(110), with [1-10] along [1-1-2], in 67.9 Å² and 182 atoms; the film is strained by −4.3% and −4.3% in the plane and +3.7% along its normal", "values": {"valence_offset_eV": -3.44, "conduction_offset_eV": 0.34, "work_of_separation_J_per_m2": 1.2, "shortest_distance_across_A": 1.83, "interface_dipole_eV": -0.76, "alignment": "straddling (type I), with the lower conduction edge in Ge and the higher valence edge in Ge"}, "standard_errors": {}, "definitions": {"valence_offset_eV": "The film's valence edge less the substrate's.", "conduction_offset_eV": "The film's conduction edge less the substrate's.", "work_of_separation_J_per_m2": "The energy to part the interface into two relaxed slabs, with the film still strained.", "shortest_distance_across_A": "The shortest distance between an atom of the substrate and one of the film.", "interface_dipole_eV": "How far joining raises the film's levels against the substrate's, from where a common vacuum level puts them."}, "search": ["the learned potential PET-MAD, with D3's dispersion, relaxed 32 placings, and has a work of separation of 1.10 J/m² for this one", "Ge ends, before relaxing and in one cell of its face, in Ge₂, Ge₂ at 2.0 Å", "Lu₂Sn₂O₇ ends, before relaxing and in one cell of its face, in LuSnO₂, O₂ at 0.5 Å, Lu₂Sn₂O₆ at 2.0 Å (the cut goes through a plane of Lu₂Sn₂O₄, and leaves it partly filled, with LuSnO₂)", "the far face of Ge, away from the interface, is capped with hydrogen, which the count of atoms includes"], "other_endings": [], "bonding": "shortest distance across 1.83 Å (O–Ge, the film's atom first); contacts within 1.17 times their covalent radii and 0.7 Å of both atoms' shortest: O–Ge 2.9 per nm² at 1.83–1.84 Å, Sn–Ge 1.5 per nm² at 2.63 Å, Lu–Ge 1.5 per nm² at 2.81 Å", "structure": {"cell_A": [[4.001, 5.658, 0.0], [-8.002, 5.658, 0.0], [0.0, 0.0, 56.0]], "symbols": "Ge Ge Ge Ge Ge Ge Ge Ge Ge Ge Ge Ge Ge Ge Ge Ge Ge Ge Ge Ge Ge Ge H H Ge Ge Ge Ge Ge Ge Ge Ge Ge Ge Ge Ge Ge Ge Ge Ge Ge Ge Ge Ge Ge Ge H H Ge Ge Ge Ge Ge Ge Ge Ge Ge Ge Ge Ge Ge Ge Ge Ge Ge Ge Ge Ge Ge Ge H H O O Lu Sn O O Lu Lu Sn Sn O O O O O O O O O O Lu Lu Sn Sn O O O O Lu Lu Sn Sn O O O O O O O O O O Lu Lu Sn Sn O O O O Lu Lu Sn Sn O O O O O O O O O O Lu Lu Sn Sn O O O O Lu Lu Sn Sn O O O O O O O O O O Lu Lu Sn Sn O O O O Lu Lu Sn Sn O O O O O O O O Lu Sn O O", "substrate_atoms": 72, "positions_from_the_learned_potential_A": [[-2.0, 9.89, 8.13], [-4.0, 8.51, 8.13], [-4.0, 7.08, 10.1], [-2.0, 5.66, 10.1], [-6.0, 4.25, 12.11], [-4.0, 8.49, 12.11], [-4.0, 7.07, 14.11], [-6.0, 5.66, 14.11], [-6.0, 4.24, 16.11], [-4.0, 8.49, 16.11], [-4.0, 7.07, 18.11], [-2.0, 5.66, 18.11], [-6.0, 4.24, 20.11], [-4.0, 8.49, 20.11], [-4.0, 7.07, 22.11], [-6.0, 5.66, 22.11], [-5.99, 4.28, 24.1], [-3.97, 8.51, 24.06], [-3.93, 7.13, 26.05], [-2.07, 5.52, 26.23], [-5.91, 4.18, 27.71], [-4.0, 8.56, 28.02], [-6.0, 5.14, 6.89], [-3.99, 7.6, 6.89], [2.0, 4.23, 8.13], [0.0, 2.85, 8.13], [0.0, 1.42, 10.1], [-6.0, 5.66, 10.1], [2.0, 4.25, 12.11], [0.0, 2.83, 12.11], [0.0, 1.41, 14.11], [2.0, 5.66, 14.11], [2.0, 4.24, 16.11], [0.0, 2.83, 16.11], [0.0, 1.41, 18.11], [-6.0, 5.66, 18.11], [2.0, 4.24, 20.11], [0.0, 2.83, 20.11], [0.0, 1.41, 22.11], [2.0, 5.66, 22.11], [2.02, 4.25, 24.1], [0.0, 2.82, 24.15], [0.02, 1.58, 26.31], [-5.98, 5.83, 26.0], [1.88, 3.99, 27.77], [0.05, 2.62, 28.67], [2.0, 5.14, 6.89], [0.01, 1.94, 6.89], [-2.0, 4.23, 8.13], [-4.0, 2.85, 8.13], [0.0, 7.08, 10.1], [2.0, 5.66, 10.1], [-2.0, 4.25, 12.11], [-4.0, 2.83, 12.11], [-0.0, 7.07, 14.11], [-2.0, 5.66, 14.11], [-2.0, 4.24, 16.11], [-4.0, 2.83, 16.11], [-0.0, 7.07, 18.11], [2.0, 5.66, 18.11], [-2.0, 4.24, 20.11], [-4.0, 2.83, 20.11], [-0.0, 7.07, 22.11], [-2.0, 5.66, 22.11], [-2.02, 4.22, 24.15], [-0.03, 8.44, 24.17], [-0.04, 6.88, 26.12], [2.07, 5.69, 26.09], [-2.02, 4.08, 28.35], [-0.03, 8.28, 28.11], [-2.0, 5.14, 6.89], [0.01, 7.6, 6.89], [-0.82, 8.05, 49.11], [-2.88, 5.13, 49.11], [-2.99, 7.4, 48.84], [-4.77, 4.42, 48.9], [-5.12, 6.43, 48.75], [-2.79, 9.73, 48.75], [-2.04, 4.63, 47.04], [-0.07, 7.43, 47.04], [-6.09, 7.37, 47.23], [-4.0, 10.32, 47.23], [-2.29, 6.9, 46.97], [-2.12, 2.54, 46.96], [0.12, 0.95, 47.43], [-5.03, 8.84, 47.96], [-4.34, 4.11, 46.99], [0.08, 5.23, 47.18], [-5.09, 6.66, 45.62], [1.05, 2.62, 45.6], [2.86, 5.18, 45.6], [-3.0, 9.62, 45.63], [-1.11, 1.82, 45.28], [-2.97, 7.38, 45.01], [-5.12, 4.65, 45.23], [0.93, 4.62, 45.42], [-0.93, 8.36, 44.85], [0.79, 6.54, 44.91], [-0.92, 4.12, 44.91], [-3.22, 5.14, 44.85], [-4.14, 10.3, 43.34], [-6.11, 7.5, 43.33], [-0.03, 7.44, 43.31], [-2.04, 4.59, 43.31], [-0.11, 1.12, 43.34], [-4.05, 8.15, 43.29], [-1.81, 6.56, 43.27], [-2.27, 2.64, 43.31], [1.62, 4.14, 43.4], [-5.82, 5.15, 43.38], [0.79, 6.58, 41.69], [-0.91, 8.31, 41.69], [-3.16, 5.14, 41.69], [-0.96, 4.09, 41.69], [-3.06, 7.45, 41.45], [-1.06, 1.79, 41.45], [0.94, 4.62, 41.45], [-5.06, 4.62, 41.45], [1.09, 2.65, 41.21], [-5.21, 6.58, 41.21], [-2.96, 9.75, 41.21], [2.84, 5.14, 41.21], [-2.06, 4.62, 39.57], [-0.06, 7.45, 39.57], [-6.06, 7.44, 39.57], [-4.06, 10.27, 39.57], [-2.1, 6.77, 39.57], [-2.02, 2.47, 39.57], [0.18, 0.91, 39.57], [-4.31, 8.32, 39.57], [-4.39, 4.13, 39.57], [0.27, 5.11, 39.57], [-5.21, 6.58, 37.93], [1.09, 2.65, 37.94], [2.84, 5.14, 37.93], [-2.96, 9.75, 37.94], [-1.06, 1.79, 37.69], [-3.06, 7.45, 37.69], [-5.06, 4.62, 37.69], [0.94, 4.62, 37.7], [-0.91, 8.31, 37.46], [0.79, 6.58, 37.46], [-0.96, 4.09, 37.45], [-3.16, 5.14, 37.46], [-4.11, 10.29, 35.83], [-6.1, 7.49, 35.85], [-0.05, 7.43, 35.83], [-2.05, 4.61, 35.84], [-0.1, 1.1, 35.88], [-4.04, 8.13, 35.85], [-1.83, 6.58, 35.84], [-2.28, 2.65, 35.83], [1.63, 4.12, 35.75], [-5.76, 5.13, 35.73], [0.77, 6.5, 34.25], [-0.86, 8.36, 34.21], [-3.19, 5.07, 34.22], [-0.89, 4.14, 34.26], [-2.96, 7.37, 34.1], [-1.14, 1.84, 34.03], [1.0, 4.56, 33.72], [-5.1, 4.65, 33.84], [0.99, 2.52, 33.67], [-5.04, 6.67, 33.51], [-3.01, 9.59, 33.59], [2.92, 5.27, 33.68], [-1.99, 4.58, 32.22], [0.0, 7.38, 32.19], [-6.1, 7.46, 31.98], [-4.09, 10.27, 32.02], [-2.19, 6.82, 32.17], [-2.05, 2.49, 32.23], [0.31, 0.79, 31.49], [2.3, 3.65, 31.49], [-4.34, 4.14, 31.96], [0.08, 5.22, 32.01], [-4.86, 6.64, 30.62], [-2.84, 9.36, 30.77], [-2.76, 7.22, 30.2], [-5.09, 4.66, 30.16], [-0.61, 7.78, 29.8], [-2.59, 5.01, 29.85]], "relaxed_positions_A": [[-2.0, 9.89, 8.13], [-4.0, 8.51, 8.13], [-4.0, 7.08, 10.1], [-2.0, 5.66, 10.1], [-6.0, 4.25, 12.11], [-4.0, 8.49, 12.11], [-4.0, 7.07, 14.11], [-6.0, 5.66, 14.11], [-6.0, 4.24, 16.11], [-4.0, 8.49, 16.11], [-4.0, 7.07, 18.11], [-2.0, 5.66, 18.11], [-6.0, 4.24, 20.11], [-4.0, 8.49, 20.11], [-4.0, 7.07, 22.11], [-6.0, 5.66, 22.11], [-5.98, 4.26, 24.08], [-3.97, 8.53, 24.03], [-3.91, 7.1, 25.96], [-2.04, 5.53, 26.23], [-5.94, 4.16, 27.68], [-3.98, 8.45, 27.97], [-6.0, 5.14, 6.89], [-3.99, 7.6, 6.89], [2.0, 4.23, 8.13], [0.0, 2.85, 8.13], [0.0, 1.42, 10.1], [-6.0, 5.66, 10.1], [2.0, 4.25, 12.11], [0.0, 2.83, 12.11], [0.0, 1.41, 14.11], [2.0, 5.66, 14.11], [2.0, 4.24, 16.11], [0.0, 2.83, 16.11], [0.0, 1.41, 18.11], [-6.0, 5.66, 18.11], [2.0, 4.24, 20.11], [0.0, 2.83, 20.11], [0.0, 1.41, 22.11], [2.0, 5.66, 22.11], [2.01, 4.24, 24.12], [-0.0, 2.82, 24.15], [0.04, 1.54, 26.24], [-5.96, 5.82, 25.96], [1.94, 3.9, 27.7], [0.07, 2.6, 28.58], [2.0, 5.14, 6.89], [0.01, 1.94, 6.89], [-2.0, 4.23, 8.13], [-4.0, 2.85, 8.13], [0.0, 7.08, 10.1], [2.0, 5.66, 10.1], [-2.0, 4.25, 12.11], [-4.0, 2.83, 12.11], [0.0, 7.07, 14.11], [-2.0, 5.66, 14.11], [-2.0, 4.24, 16.11], [-4.0, 2.83, 16.11], [0.0, 7.07, 18.11], [2.0, 5.66, 18.11], [-2.0, 4.24, 20.11], [-4.0, 2.83, 20.11], [0.0, 7.07, 22.11], [-2.0, 5.66, 22.11], [-2.01, 4.22, 24.15], [-0.01, 8.44, 24.17], [-0.03, 6.93, 26.15], [2.06, 5.71, 26.12], [-1.98, 4.07, 28.34], [-0.03, 8.34, 28.16], [-2.0, 5.14, 6.89], [0.01, 7.6, 6.89], [-0.84, 8.06, 48.98], [-2.91, 5.14, 48.98], [-3.01, 7.41, 48.71], [-4.79, 4.42, 48.77], [-5.14, 6.43, 48.62], [-2.81, 9.73, 48.62], [-2.06, 4.63, 46.91], [-0.09, 7.43, 46.91], [-6.11, 7.38, 47.1], [-4.02, 10.33, 47.1], [-2.32, 6.91, 46.84], [-2.15, 2.54, 46.83], [0.1, 0.96, 47.3], [-5.05, 8.84, 47.83], [-4.37, 4.12, 46.86], [0.05, 5.23, 47.05], [-5.12, 6.66, 45.49], [1.03, 2.63, 45.47], [2.84, 5.18, 45.46], [-3.02, 9.63, 45.49], [-1.13, 1.83, 45.15], [-2.99, 7.39, 44.87], [-5.14, 4.66, 45.09], [0.91, 4.63, 45.29], [-0.96, 8.37, 44.72], [0.77, 6.54, 44.78], [-0.94, 4.12, 44.78], [-3.24, 5.14, 44.72], [-4.16, 10.31, 43.21], [-6.14, 7.51, 43.2], [-0.05, 7.44, 43.18], [-2.07, 4.6, 43.18], [-0.14, 1.12, 43.2], [-4.08, 8.15, 43.16], [-1.83, 6.57, 43.13], [-2.29, 2.65, 43.18], [1.59, 4.15, 43.27], [-5.84, 5.16, 43.25], [0.76, 6.59, 41.56], [-0.93, 8.32, 41.56], [-3.18, 5.15, 41.56], [-0.98, 4.09, 41.56], [-3.08, 7.45, 41.32], [-1.08, 1.79, 41.32], [0.92, 4.62, 41.32], [-5.08, 4.62, 41.32], [1.07, 2.66, 41.08], [-5.24, 6.59, 41.08], [-2.98, 9.75, 41.08], [2.82, 5.15, 41.08], [-2.09, 4.62, 39.44], [-0.09, 7.45, 39.44], [-6.09, 7.45, 39.44], [-4.09, 10.28, 39.44], [-2.12, 6.77, 39.44], [-2.04, 2.47, 39.44], [0.16, 0.92, 39.44], [-4.33, 8.33, 39.44], [-4.42, 4.13, 39.44], [0.25, 5.11, 39.44], [-5.24, 6.59, 37.8], [1.07, 2.66, 37.8], [2.82, 5.15, 37.8], [-2.98, 9.75, 37.8], [-1.08, 1.79, 37.56], [-3.09, 7.45, 37.56], [-5.09, 4.62, 37.56], [0.92, 4.62, 37.56], [-0.93, 8.31, 37.33], [0.76, 6.59, 37.33], [-0.98, 4.1, 37.32], [-3.18, 5.15, 37.33], [-4.12, 10.29, 35.71], [-6.11, 7.48, 35.72], [-0.08, 7.44, 35.7], [-2.07, 4.62, 35.71], [-0.12, 1.11, 35.78], [-4.06, 8.13, 35.77], [-1.88, 6.6, 35.73], [-2.32, 2.67, 35.76], [1.67, 4.08, 35.57], [-5.81, 5.15, 35.62], [0.75, 6.48, 34.17], [-0.89, 8.37, 34.08], [-3.22, 5.08, 34.1], [-0.91, 4.14, 34.17], [-2.97, 7.37, 34.0], [-1.24, 1.89, 33.99], [0.97, 4.57, 33.56], [-5.14, 4.66, 33.74], [0.83, 2.46, 33.48], [-5.08, 6.74, 33.52], [-3.08, 9.58, 33.61], [2.91, 5.4, 33.52], [-2.03, 4.6, 32.07], [-0.06, 7.41, 32.02], [-6.08, 7.49, 31.91], [-4.12, 10.2, 32.0], [-2.19, 6.8, 32.12], [-2.11, 2.5, 32.17], [0.79, 0.41, 31.15], [2.15, 3.74, 31.56], [-4.48, 4.21, 31.83], [0.01, 5.27, 31.92], [-4.76, 6.74, 30.62], [-2.99, 9.15, 30.78], [-2.71, 7.13, 30.1], [-5.51, 4.86, 30.17], [-0.59, 7.7, 29.79], [-2.37, 5.0, 29.87]], "largest_force_eV_per_A": 0.027}, "notes_on_the_results": {"warnings": ["Alone, the slab of Ge has states deep in its gap, as a face that isn't fully reconstructed does. Its bare levels, the dipole and the work may therefore be far from a real surface's, and so may the line-up where the crystals hardly bond.", "In the slab of Lu₂Sn₂O₇, the elements' potentials have shifted from the bulk's by amounts that differ by 0.47 eV, and their mean places its edges.", "Lu₂Sn₂O₇'s bare levels, and so the dipole, are those of its partly filled plane, and may be far from a real surface's. So may the line-up, where the crystals hardly bond.", "The joined cell has rearranged, moving an atom of O in Lu₂Sn₂O₇ by 1.9 Å, and another search could end elsewhere.", "The crystals have begun to react or mix, and the values include that. These atoms have lost at least half of their shortest bonds to their own crystal, and are bonded to the other: 2 O of Lu₂Sn₂O₇ (from Sn to Ge).", "Alone, the slab of Lu₂Sn₂O₇ has rearranged, moving an atom of O by 1.6 Å, much as in the joined cell. Its bare levels are that slab's, and the work is measured against it."]}, "run_times": ["structure search with the learned potential PET-MAD and D3 (182 atoms): 769 s on 16 vCPUs (AMD EPYC).", "r²SCAN+rVV10 potentials and edges of a bulk crystal in our DFT code (2 atoms): 3 s on 16 vCPUs (AMD EPYC).", "HSE06 band edges of a bulk crystal in our DFT code (2 atoms): 4 s on 16 vCPUs (AMD EPYC).", "r²SCAN+rVV10 potentials and edges of a bulk crystal in our DFT code (22 atoms): 13 s on 16 vCPUs (Intel Xeon).", "HSE06 band edges of a bulk crystal in our DFT code (22 atoms): 126 s on 60 vCPUs (AMD EPYC).", "r²SCAN+rVV10 relaxation of a slab in our DFT code, 3 runs (110 to 182 atoms): 209 to 5,929 s each on 16 vCPUs (AMD EPYC, Intel Xeon).", "r²SCAN+rVV10 single point of a slab in our DFT code, 2 runs (110 to 182 atoms): 349 to 1,201 s each on 16 vCPUs (AMD EPYC, Intel Xeon).", "r²SCAN+rVV10 relaxation of a slab in our DFT code (72 atoms): 44 s on 16 vCPUs (AMD EPYC).", "r²SCAN+rVV10 single point of a slab in our DFT code (72 atoms): 94 s on 16 vCPUs (Intel Xeon)."]}